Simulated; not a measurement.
{"property": "local vibrational modes of a defect", "host": "zinc-blende AlAs", "formula": "AlAs", "defect": "Si on a site of Al paired with a vacancy of Al", "symbol": "Si_Al–v_Al", "charge": "0", "space_group_of_the_host": "F-43m", "series": ["Local modes of Si on a site of Al paired with another defect, in zinc-blende AlAs", "Local modes of Si_Al–v_Al in zinc-blende AlAs, by charge", "Local modes of Si_Al–v_Al(0) across hosts"], "method": "Every value is calculated by DFT, and not measured, in the plane-wave PAW program VASP 6.6.1, and is in the meta-GGA r²SCAN unless it's under another method's name. The cell has 64 sites, on the lattice of r²SCAN in our DFT code, with a shifted 2×2×2 k-mesh, a cutoff of 500 eV and the PAW files Al, As_GW and Si. Each run began with a rough one in PBEsol. The form and spin that it starts from were the lowest at this charge in HSE06, in a search of many sites, shapes and spins in our DFT code, on an earlier build, in which this charge is stable for some Fermi levels. That leaves out states whose carrier spreads into the host's bands. Such a search misses a lower form in about 4% of cases. r²SCAN relaxed that start, and moved the light atom (Si#1) by ±0.02 Å along three axes. The other force constants began as the perfect supercell's in r²SCAN, with guessed springs for new bonds. Those that a local mode needs were then calculated, by further moves along it, until at least 95% of it lay along calculated moves. That analysis is by our own code. To compare methods, r²SCAN, the screened hybrid HSE06 and the GGAs PBEsol and RPBE were each set to relax the defect in a cell of 64 sites with one k-point, and to move one light atom there along its stiffest axis. All keep that one lattice. Each method's own would change its values. There is no dispersion term, spin–orbit coupling, temperature or zero-point expansion of the lattice.", "lab_check": "For modes of heavier atoms, r²SCAN passed a check against 45 measured lines in semiconductors, with none in an oxide. It found no mode for one. Its harmonic values of the rest were 2.0% off on average and 9% at worst, and its changes between defects in one host were 8% off, with the right sign in 269 of the 270 that were over 3%. HSE06 was about 2% off, and PBEsol and RPBE 3 to 4% too low. Over both H and heavier atoms, 45 isotope shifts were 4.6% off. Most of the measured lines were read in abstracts, reviews and tables, and no mode in a gap of the host's bands was among them.", "known_error": "No larger cell was tried in this host. In silicon, a cell of this size with this k-mesh mostly gave wavenumbers up to 3% lower than one of 216 sites, and another structure for H beside Pt or Ag. Harder PAW files at 950 eV changed 115 defects' modes by 0.5% on average and 7% at most. Moving every atom changed three defects' by at most 0.2%. A mode near a band's edge can count as local in one cell and not in another, and one can be missed if it's weakly localised, above all in a gap, or if it lies mostly on a displaced neighbour. Under 1,000 cm⁻¹ HSE06's values, which come from its forces, are now and then rough. ", "definitions": "A local mode here lies outside the perfect crystal's phonon bands (over 1% above their top, or in a gap and 2.5% clear of them), and has at least 30% of its kinetic energy on the light atoms and their neighbours. The defect's other atoms may have modes of their own, which are given apart, and only where they were calculated and lie over 2% above the bands. The point group is that of the atoms within about 3 Å of the defect, to 0.05 Å. Modes that it makes degenerate are given as one, at their mean, since the cell's shape and its k-points can split them, and can lower the point group too. Wavenumbers are harmonic unless they're called anharmonic, and are for each element's commonest isotope. Whether a mode shows in infrared absorption or Raman scattering isn't calculated. A light atom's force constants and own wavenumbers are with every other atom held, along its three principal axes, and aren't lines of a spectrum. Its quartiles are those of the wavenumbers among which its kinetic energy along that axis is shared once all atoms move. Inside the host's bands these are rough, since they rest mostly on the perfect crystal's force constants, and are no sharp lines. A small v is a vacancy.", "notes": ["In the search another spin lay within about 0.1 eV, so its spin is undecided."], "structure_in_r²SCAN": {"shape": "One Si lies on a 4-fold site of Al, with 4 As at 2.35 to 2.42 Å. A 4-fold site of Al is empty, 4.00 Å from the Si.", "point_group": "Cs", "atoms_Å": {"Si#1": "0.000 0.000 0.000", "As#2": "-1.124 -1.457 1.456", "As#3": "-1.316 1.422 -1.422", "As#4": "1.438 -1.348 -1.396", "As#5": "1.438 1.396 1.348", "As#6": "1.516 -4.289 1.397", "As#7": "1.516 -1.397 4.289"}, "largest_force_left_eV/Å": 0.005}, "electrons_in_r²SCAN": {"net_spin_μB": 2, "moments_in_the_atoms'_spheres_μB": {"As#6": 0.3, "As#7": 0.3}, "least_gap_within_one_spin_at_the_k_point_eV": 0.25, "energies_of_other_net_spins_above_it_unrelaxed_with_64_sites_and_one_k_point_eV": {"0 μB, with every electron paired (opposed spins weren't tried, and may lie lower)": 0.34, "4 μB": 2.27}}, "top_of_the_host's_phonon_bands_in_r²SCAN": "404 cm⁻¹, from the force constants of a perfect cell of 216 sites. Those lack the long-range field of the longest longitudinal optical waves, which may lie higher, or in a gap. Without that field a gap among the optical bands can also close, and a mode in it then isn't listed.", "local_modes": "In r²SCAN none was found about Si#1, whose motion is shared among the host's own modes, or only weakly localised.", "light_atoms_in_r²SCAN": [{"atom": "Si#1", "neighbours_Å": {"As#2": 2.347, "As#3": 2.403, "As#4": 2.415, "As#5": 2.415}, "principal_axes": [{"axis": "-0.22 -0.69 0.69", "force_constant_eV/Å²": 13.4, "own_wavenumber_cm⁻¹": 361, "quartiles_cm⁻¹": [350, 410, 410]}, {"axis": "-0.07 0.72 0.70", "force_constant_eV/Å²": 11.1, "own_wavenumber_cm⁻¹": 329, "quartiles_cm⁻¹": [330, 340, 360]}, {"axis": "-0.97 0.10 -0.20", "force_constant_eV/Å²": 11.1, "own_wavenumber_cm⁻¹": 329, "quartiles_cm⁻¹": [330, 350, 360]}]}], "own_wavenumber_of_Si#1_along_its_stiffest_axis": {"by_method_with_64_sites_and_one_k_point_cm⁻¹": {"r²SCAN": 360, "HSE06": 368, "PBEsol": 348, "RPBE": 352}, "methods'_range_as_%_of_their_mean": 5.7}, "bonds_by_method_with_64_sites_and_one_k_point_Å": {"mean from Si#1 to As#2, As#3, As#4 and As#5": {"r²SCAN": 2.398, "HSE06": 2.394, "PBEsol": 2.405, "RPBE": 2.408}}, "host_crystal": {"primitive_cell_Å": ["2.8394 -2.8394 0.0000", "-2.8394 0.0000 -2.8393", "2.8394 2.8394 0.0000"], "supercell_matrices": {"64 sites": [[-2, -4, -2], [-2, 0, 2], [-2, 0, -2]]}}, "run_times": ["r²SCAN relaxation, force constants and local modes, in VASP, in the small cell, on a 2×2×2 k-mesh (63 atoms): 3,777 s on 32 vCPUs (Intel Xeon).", "r²SCAN relaxation and displacements, in VASP, in the small cell (63 atoms): 777 s on 16 vCPUs (AMD EPYC).", "HSE06 relaxation and displacements, in VASP, in the small cell (63 atoms): 615 s on 32 vCPUs (AMD EPYC).", "PBEsol relaxation and displacements, in VASP, in the small cell (63 atoms): 202 s on 16 vCPUs (AMD EPYC).", "RPBE relaxation and displacements, in VASP, in the small cell (63 atoms): 262 s on 16 vCPUs (AMD EPYC).", "r²SCAN single point at another spin, in VASP, in the small cell, 2 runs (63 atoms): 89 to 143 s each on 16 vCPUs (AMD EPYC)."]}